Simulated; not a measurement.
{"formula": "RaHgBr4", "space_group": "I4_1/amd", "property": "effective masses", "method": {"name": "r²SCAN+rVV10 without spin–orbit coupling or phonons, as the bare bands' conductivity masses, averaged over each edge's carriers at 300 K", "program": "The DFT code and BoltzTraP2 26.3.1"}, "notes": ["A carrier's mass is the harmonic mean over directions.", "The distance to the next band is the least at one k-point, among the states within 0.1 eV of the edge.", "Spin–orbit coupling on its heavy atoms can change the masses markedly.", "Spin–orbit coupling splits a degenerate valence top, and can make the holes' density-of-states mass lighter.", "Coordinates of k are in the reciprocal axes of the conventional cell.", "The remaining notes are on the crystal's structure and ground state.", "Nearly all the compounds of Ra from which the hull is built are copies of like elements' compounds, so a missing competing phase is likelier than usual.", "The gap of a halide in r²SCAN+rVV10 is typically 25 to 35% too narrow, by our tests.", "With spin–orbit coupling a gap in r²SCAN+rVV10 is usually too narrow, so it needn't be nearer the real one than the gap without."], "caution": "Some of these results are doubtful; see the notes after them.", "values": {"electron_mass_mₑ": 0.34, "electron_masses_by_direction_mₑ": {"in the ab plane": 0.41, "along c": 0.26}, "electron_density_of_states_mass_mₑ": 0.34, "effective_density_of_conduction_states_at_300_K_per_cm3": 4.9e+18, "conduction_bottom_at": "Γ", "distance_to_the_next_conduction_band_eV": 0.99, "hole_mass_mₑ": 3.6, "hole_masses_by_direction_mₑ": {"in the ab plane": 3.6, "along c": 3.8}, "hole_density_of_states_mass_mₑ": 11, "effective_density_of_valence_states_at_300_K_per_cm3": 8.5e+20, "valence_top_at": "near k = (0, 0, 0.22)", "distance_to_the_next_valence_band_eV": 0.0}, "structure": {"origin_choice": 2, "cell": {"a": 10.473, "c": 9.225}, "sites": [["Ra", "4a", 0, 0.75, 0.125], ["Hg", "4b", 0, 0.25, 0.375], ["Br", "16h", 0, 0.0649, 0.1819]], "relaxed_in": "r²SCAN+rVV10", "starting_structure": "a guess, made by putting other elements into a known structure and scaling its cell"}, "ground_state": {"method": "r²SCAN+rVV10", "program": "dft", "energy_above_hull_meV_per_atom": 94, "magnetic_order": "none"}, "notes_on_the_results": {"notes": ["Two bands meet at the valence top, to within 5 meV.", "HSE06 puts the valence top at zone-boundary point k = (1, 0, 0), so the holes' masses may differ from these.", "With spin–orbit coupling the valence top is at Γ, so the holes' masses may differ from these."], "on_the_method": {"known_error": "We have no test on bands as narrow as its holes', whose masses depend strongly on the functional, and whose real carriers often hop as small polarons, while in our tests the electrons' masses of 12 semiconductors were 8% off HSE06's."}}, "run_times": {"this_property": ["r²SCAN+rVV10 single point with band energies, 2 runs (12 atoms, 3×3×3 k-mesh): 41 s (bands at 1 k-point) and 51 s (bands at 17 k-points) on 4 vCPUs (Intel Xeon).", "r²SCAN+rVV10 single point with band energies, 5 runs (12 atoms, 3×3×3 k-mesh): from 25 s (bands at 68 k-points) to 69 s (bands at 320 k-points) on 16 vCPUs (Intel Xeon), summing to 4.4 min.", "BoltzTraP2, band interpolation and Boltzmann transport (12 atoms, 11 bands, 398 irreducible k-points): 9 s on 4 vCPUs (AMD EPYC).", "Together these used 77 vCPU-minutes."]}}